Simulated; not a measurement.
{"reaction": "TiF4 + TiCl4 → TiClF3 + TiCl3F", "what": "Exchange of ligands in the gas: F on Ti changes places with Cl on the Ti of TiCl4.", "about": "One reaction of two uncharged molecules in the gas. The first is a precursor for atomic layer or chemical vapour deposition, a fragment of one or the product of its earlier exchanges, and the other a co-reactant, etchant, by-product or radical that it may meet. Such reactions run where doses overlap, and are only analogues of those on a surface. The reaction was listed by rule, so the same pair may react faster in another way, and its molecules may never have been made. Each is taken as a monomer, though some, such as BH3 and many of Al's, dimerise. Formulas show which atoms are joined, and no multiple bonds.", "method": {"program": "PySCF 2.15.1, in Gaussian basis sets with density fitting. Elements beyond Kr have scalar-relativistic core potentials, and lighter ones no relativity.", "search": "The learned potential OrbMol-v2 searched each molecule's shapes, conformers and spins. It sought the path from random guesses with the bonds half made, and by drawing the free molecules together, and followed each saddle down on both sides. Isomers of one complex are taken to interconvert freely.", "structures": "The lowest few forms of each molecule and the lowest path's saddles were relaxed in ωB97X-D3(BJ), in def2-TZVP with def2-SVP on C and H. So were that path's intermediates, and the reactants' complex and the deepest one where the potential binds them by over 34 kJ/mol, in one whole spin. That functional also gave the harmonic vibrations (by finite differences), the dipoles, the Mayer bond orders and the Hirshfeld charges, whose free atoms are spherical, spin-restricted Hartree–Fock ones.", "energies": "Single points on those structures in def2-TZVPD, with no counterpoise correction. ωB97M-V is the main method, and each molecule has the spin that is lowest in it. Open shells are unrestricted, and so is a singlet saddle, pair's complex or molecule with a partly filled d shell, where ωB97X-D3(BJ) finds that lower. Those states were tested for stability only in that functional, from which the others start. The d⁰ molecules of Cr, Ru and Os were tested too, unless a doubt says otherwise, but are taken as open shells only where all four functionals prefer that by 8 kJ/mol or more, since exact exchange favours it. Other singlet molecules are restricted and untested. r²SCAN has no exact exchange, and usually puts barriers too low. Spin–orbit coupling is left out, but for the levels of free O, OH and halogen atoms, which are from separate first-order PBE0 runs in our DFT code.", "CCSD(T)": "On restricted Hartree–Fock orbitals with a frozen core, in def2-TZVPP, plus MP2's change on going to def2-QZVPP. It isn't extrapolated to a complete basis. Transition metals' outer s and p shells, and the d shells of Ga to Br and In to I, are correlated in these valence bases with no counterpoise correction, which overbinds their saddles and complexes (by up to 26 kJ/mol, or 39%, in a few tests in MP2).", "thermal_terms": "Ideal gases at 1 bar, of rigid rotors with unscaled harmonic vibrations, each in one conformer. The entropy of modes under about 100 cm⁻¹ is damped by Grimme's formula. All the methods share these terms."}, "known_errors": ["Against measurements on small molecules, ωB97M-V missed three of our five marks. Its reaction enthalpies are off by 7 kJ/mol on average (8%) in 27 cases with no transition metal, which passed, and by 20 (24%) in 14 with one, which missed. Its 16 rates of abstraction are off threefold on average, which passed. Its 12 other rates are off twentyfold, and their changes between like cases by 106%, which missed. The worst are its only two of transition metals: Ti(NMe2)4 with NH3 is ten million times too slow, for no known reason, and Fe(CO)4 with H2, which changes spin, 20,000 times too fast. Its 20 activation energies are off by 7 kJ/mol (42%), which missed. In that order CCSD(T), which lacks that Ti case, is off by 6%, 16%, elevenfold, eightfold and 21%. Four more cases have no calculated rate. Nearly all the rates are of silanes and germanes, and none is of Mo, W, Ru, Rh or Ir, nor of an exchange between centres, a silylation, an addition to an oxo or a transfer of O.", "In 47 random cases with a rate, most of them small, a separate search from other random starts gave one over ten times higher in 1 (2%), by 300,000 times, and over ten times lower in 2.", "DFT refines only the potential's lowest saddle for a stage, unless that fails. "], "molecules": {"TiF4": {"spin": "singlet", "reacting_bonds": ["Ti–F 1.74 Å, order 0.98"], "dipole_D": 0.0, "symmetry_number": 12}, "TiCl4": {"spin": "singlet", "reacting_bonds": ["Ti–Cl 2.16 Å, order 1.20"], "dipole_D": 0.0, "symmetry_number": 12}, "TiClF3": {"spin": "singlet", "reacting_bonds": ["Ti–Cl 2.17 Å, order 1.12"], "dipole_D": 0.09, "symmetry_number": 3}, "TiCl3F": {"spin": "singlet", "reacting_bonds": ["Ti–F 1.73 Å, order 1.03"], "dipole_D": 0.19, "symmetry_number": 3}}, "reaction_enthalpy_at_298_K_kJ_mol": {"ωB97M-V": 2.2, "PW6B95-D3(BJ)": 4.6, "PBE0-D3(BJ)": 4.3, "r²SCAN-D4": 1.4, "CCSD(T)": 7.9, "range": "6.5 kJ/mol, of values near zero", "signs": "too near zero to tell"}, "of_which_zero_point_kJ_mol": 0.2, "reaction_entropy_at_298_K_J_mol_K": 23.6, "ωB97M-V_reaction_free_energy_at_1_bar_kJ_mol": {"100 °C": -6.7, "200 °C": -9.2, "300 °C": -11.7, "400 °C": -14.3}, "paths": [{"whole_spin": "singlet", "tries": 192, "path": "The lowest found, which DFT didn't confirm whole, so it has no rate. A lower one may exist.", "stages": [{"saddle_between": "the reactants' complex and an intermediate with both the old and the new bonds, by descents in DFT", "imaginary_mode_cm-1": "25i", "enthalpy_over_the_free_reactants_at_298_K_kJ_mol": {"ωB97M-V": -10.5, "PW6B95-D3(BJ)": -14.5, "PBE0-D3(BJ)": -7.1, "r²SCAN-D4": -10.6, "CCSD(T)": -9.3, "range": "7.4 kJ/mol, 71% of their mean size", "signs": "agree"}, "of_which_zero_point_kJ_mol": 1.8, "entropy_at_298_K_J_mol_K": -142.0, "parting": ["Ti–F 1.77 Å, order 0.85", "Ti–Cl 2.20 Å, order 1.03"], "forming": ["Ti–Cl 3.03 Å, order 0.15", "Ti–F 2.82 Å, order 0.06"], "charge_on_the_first_reactants_atoms_e": -0.08, "structure_Å": "Ti 0.00 0.00 0.00; F -0.66 1.56 -0.51; F 1.55 0.12 0.79; F -1.13 -1.02 0.85; F 0.33 -0.84 -1.49; Ti -0.42 3.54 1.47; Cl -2.16 4.16 0.36; Cl 1.42 3.68 0.37; Cl -0.66 1.60 2.48; Cl -0.25 4.96 3.08"}, {"no_saddle_in_DFT": "The potential has one between an intermediate with both the old and the new bonds and the products' complex. DFT converged one from it, but its descents didn't reach those minima.", "electronic_energy_of_the_potentials_saddle_over_the_free_reactants_kJ_mol": {"ωB97M-V": -14.5, "PW6B95-D3(BJ)": -15.4, "PBE0-D3(BJ)": -8.8, "r²SCAN-D4": -16.3, "range": "7.5 kJ/mol, 55% of their mean size", "signs": "agree"}}], "lowest_complexes_found": [{"what": "an intermediate with both the old and the new bonds", "enthalpy_over_the_free_reactants_at_298_K_kJ_mol": {"ωB97M-V": -8.4, "PW6B95-D3(BJ)": -9.4, "PBE0-D3(BJ)": -3.7, "r²SCAN-D4": -10.6, "range": "6.9 kJ/mol, 86% of their mean size", "signs": "agree"}, "entropy_at_298_K_J_mol_K": -142.8, "parting": ["Ti–F 2.14 Å, order 0.25", "Ti–Cl 2.65 Å, order 0.39"], "forming": ["Ti–Cl 2.30 Å, order 0.77", "Ti–F 1.86 Å, order 0.58"], "charge_on_the_first_reactants_atoms_e": -0.08}]}], "run_times": ["search over shapes, conformers and spins, with the learned potential OrbMol-v2, 4 runs (5 atoms): 16 to 18 s each on 4 vCPUs (AMD EPYC, Intel Xeon).", "ωB97X-D3(BJ) relaxations and vibrations, and single points in four functionals, in PySCF, 4 runs (5 atoms): 105 to 186 s each on 8 vCPUs (AMD EPYC).", "search for a reaction's path, with the learned potential OrbMol-v2, 2 runs (10 atoms): 180 to 225 s each on 16 vCPUs (AMD EPYC, Intel Xeon).", "ωB97X-D3(BJ) saddle search and vibrations, and single points in four functionals, in PySCF, 2 runs (10 atoms): 7,748 to 17,481 s each on 16 vCPUs (AMD EPYC, Intel Xeon).", "ωB97X-D3(BJ) relaxation of a complex, its vibrations, and single points in four functionals, in PySCF (10 atoms): 1,475 s on 16 vCPUs (AMD EPYC).", "CCSD(T) in a triple-zeta basis, and MP2 in that and a quadruple-zeta one, in PySCF (10 atoms): 4,694 s on 32 vCPUs (AMD EPYC).", "CCSD(T) in a triple-zeta basis, and MP2 in that and a quadruple-zeta one, in PySCF, 4 runs (5 atoms): 162 to 423 s each on 8 vCPUs (AMD EPYC)."]}